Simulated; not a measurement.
{"series": "Pairs of C on a site of Si with a defect on a site of N in β-Si3N4, at the charge 0", "what_changes": "the partner", "about": "These values are gathered from the members' own records, and the series may have further members that aren't given here. A pair of members is compared in the methods that have both. The methods disagree on it if two put it in opposite orders, each by more than any stated margin, and it's otherwise too close to tell if one is within that margin. Signs are counted likewise. A percentage is null where the mean size is within the margin. Agreement between methods doesn't show that they're right.", "quantities": [{"quantity": "the relaxation volume, in Å³", "methods_and_checks": ["Plane-wave PAW DFT, from supercells' stresses, with each method on its own lattice. Against measurements, and as a share of their mean size, HSE06 missed the volumes of 12 dopants in Si, Ge, GaAs and diamond by 20% on average, the pressure shifts of 16 levels in Si, Ge, GaAs and InP by 19%, and the traceless dipoles of 6 defects in Si and diamond by 26%, with every clear sign right. Most of those levels' shifts are largely the band's own. No other host was checked, and so no oxide or nitride."], "members": [{"member": "C on a site of N", "HSE06": -7.5, "DD-r²SCAN": -7.2, "r²SCAN": -7.2}, {"member": "O on a site of N", "HSE06": -5.5, "DD-r²SCAN": -5.5, "r²SCAN": -5.5}, {"member": "a vacancy of N", "HSE06": -10.1, "DD-r²SCAN": -9.9, "r²SCAN": -9.8}], "agreement": {"margin": 0.7, "all methods": {"on_each_member's_sign": {"agree": 3, "disagree": 0}, "on_each_pair's_order": {"agree": 3, "disagree": 0}}, "DD-r²SCAN against HSE06": {"on_each_member's_sign": {"agree": 3, "disagree": 0}, "on_each_pair's_order": {"agree": 3, "disagree": 0}, "mean_difference": 0.167, "mean_absolute_difference_as_percent_of_the_mean_size": 2.2, "mean_absolute_difference_in_changes_between_members_as_percent_of_their_mean_size": 6.5}, "r²SCAN against HSE06": {"on_each_member's_sign": {"agree": 3, "disagree": 0}, "on_each_pair's_order": {"agree": 3, "disagree": 0}, "mean_difference": 0.2, "mean_absolute_difference_as_percent_of_the_mean_size": 2.6, "mean_absolute_difference_in_changes_between_members_as_percent_of_their_mean_size": 6.5}}}]}